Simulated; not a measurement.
{"series": "Ag clusters on bare CoSi₂(111), ending in a Si–Co–Si trilayer", "what_changes": "the number of atoms", "about": "These values are gathered from the members' own records, and the series may have further members that aren't given here. A pair of members is compared in the methods that have both. The methods disagree on it if two put it in opposite orders, each by more than any stated margin, and it's otherwise too close to tell if one is within that margin. Signs are counted likewise. A percentage is null where the mean size is within the margin. Agreement between methods doesn't show that they're right.", "quantities": [{"quantity": "binding of the last atom, against a lone adatom, in eV", "methods_and_checks": ["Slab DFT in our DFT code, on the lowest flat and heaped clusters that a search with learned potentials and DFT found. Each semilocal method relaxed those, and any hybrid's or VASP's values are single points. A positive binding is a gain. One that breaks or much stretches a bond of the slab counts as reacted, and is used only where no other was found, or where most clusters react. A cluster is heaped if an atom sits on top of others, or stands over 1.2 Å above one and clearly further from the slab, so an upright one counts. Any other is called flat, and can be tilted, puckered or even three-dimensional. Either may be a saddle. This method missed our own marks against measurements. In r²SCAN+rVV10, dimers' binding on metals had a median error of 47% (0.09 eV; always guessing the measured median gives 34%), too strong in 6 of 14, with the right sign in 10 of 11 changes over 0.1 eV. Lone atoms' binding, nearly all on metals, had a median error of 26% (0.53 eV; always guessing the measured median gives 15%), too strong in 21 of 26, with the right sign in 48 of 62 changes over 0.1 eV. Whether the flat cluster of six is the lower gave the observed wetting in 50 of 59 pairs, and wrongly said 'wets' in 9 and 'does not wet' in 0, while guessing that metals alone are wetted gets 50. No nitride, silica or passivated face was among these. The search can miss a form's lowest cluster, and the slab, its mesh or a sheet's cell can be too small. A search of twice the effort from another seed, on 25 random pairs whose surface mostly stays intact, ended over 0.1 eV lower for 8 of 129 structures and as much higher for 1 (by at most 1.2 eV, or 11% of that one's binding against free atoms). It found 6 forms that the first hadn't, and missed 3. With a denser mesh (and a metal one layer thicker) or a wider sheet, the binding per atom of 12 clusters of four against free atoms moved by at most 0.09 eV (2%). Heaped less flat moved by at most 0.11 eV (10% of its mean size), but for one case whose new search missed the lowest heap, by 2.0 eV."], "members": [{"member": "2 atoms", "r²SCAN+rVV10": -0.6, "RPBE": -0.5}, {"member": "3 atoms", "r²SCAN+rVV10": -0.42, "RPBE": -0.37}, {"member": "4 atoms", "r²SCAN+rVV10": -0.26, "RPBE": -0.34}, {"member": "5 atoms", "r²SCAN+rVV10": -0.25, "RPBE": -0.3}, {"member": "6 atoms", "r²SCAN+rVV10": -0.27, "RPBE": -0.37}], "agreement": {"margin": 0.05, "RPBE against r²SCAN+rVV10": {"on_each_member's_sign": {"agree": 5, "disagree": 0}, "on_each_pair's_order": {"agree": 5, "disagree": 0, "too_close_to_tell": 5}, "mean_difference": -0.016, "mean_absolute_difference_as_percent_of_the_mean_size": 21.1, "mean_absolute_difference_in_changes_between_members_as_percent_of_their_mean_size": 61.6}}}, {"quantity": "energy per atom over the bulk metal, in eV", "methods_and_checks": ["Slab DFT in our DFT code, on the lowest flat and heaped clusters that a search with learned potentials and DFT found. Each semilocal method relaxed those, and any hybrid's or VASP's values are single points. A positive binding is a gain. One that breaks or much stretches a bond of the slab counts as reacted, and is used only where no other was found, or where most clusters react. A cluster is heaped if an atom sits on top of others, or stands over 1.2 Å above one and clearly further from the slab, so an upright one counts. Any other is called flat, and can be tilted, puckered or even three-dimensional. Either may be a saddle. This method missed our own marks against measurements. In r²SCAN+rVV10, dimers' binding on metals had a median error of 47% (0.09 eV; always guessing the measured median gives 34%), too strong in 6 of 14, with the right sign in 10 of 11 changes over 0.1 eV. Lone atoms' binding, nearly all on metals, had a median error of 26% (0.53 eV; always guessing the measured median gives 15%), too strong in 21 of 26, with the right sign in 48 of 62 changes over 0.1 eV. Whether the flat cluster of six is the lower gave the observed wetting in 50 of 59 pairs, and wrongly said 'wets' in 9 and 'does not wet' in 0, while guessing that metals alone are wetted gets 50. No nitride, silica or passivated face was among these. The search can miss a form's lowest cluster, and the slab, its mesh or a sheet's cell can be too small. A search of twice the effort from another seed, on 25 random pairs whose surface mostly stays intact, ended over 0.1 eV lower for 8 of 129 structures and as much higher for 1 (by at most 1.2 eV, or 11% of that one's binding against free atoms). It found 6 forms that the first hadn't, and missed 3. With a denser mesh (and a metal one layer thicker) or a wider sheet, the binding per atom of 12 clusters of four against free atoms moved by at most 0.09 eV (2%). Heaped less flat moved by at most 0.11 eV (10% of its mean size), but for one case whose new search missed the lowest heap, by 2.0 eV."], "members": [{"member": "2 atoms", "r²SCAN+rVV10": 0.03, "RPBE": -0.11}, {"member": "3 atoms", "r²SCAN+rVV10": 0.07, "RPBE": -0.07}, {"member": "4 atoms", "r²SCAN+rVV10": 0.05, "RPBE": -0.06}, {"member": "5 atoms", "r²SCAN+rVV10": 0.04, "RPBE": -0.06}, {"member": "6 atoms", "r²SCAN+rVV10": 0.03, "RPBE": -0.05}], "agreement": {"margin": 0.04, "RPBE against r²SCAN+rVV10": {"on_each_member's_sign": {"agree": 0, "disagree": 2, "too_close_to_tell": 3}, "on_each_pair's_order": {"agree": 0, "disagree": 0, "too_close_to_tell": 10}, "mean_difference": -0.114, "mean_absolute_difference_as_percent_of_the_mean_size": 259.1, "mean_absolute_difference_in_changes_between_members_as_percent_of_their_mean_size": null}}}, {"quantity": "heaped less flat, for the whole cluster (positive if flat is lower), in eV", "methods_and_checks": ["Slab DFT in our DFT code, on the lowest flat and heaped clusters that a search with learned potentials and DFT found. Each semilocal method relaxed those, and any hybrid's or VASP's values are single points. A positive binding is a gain. One that breaks or much stretches a bond of the slab counts as reacted, and is used only where no other was found, or where most clusters react. A cluster is heaped if an atom sits on top of others, or stands over 1.2 Å above one and clearly further from the slab, so an upright one counts. Any other is called flat, and can be tilted, puckered or even three-dimensional. Either may be a saddle. This method missed our own marks against measurements. In r²SCAN+rVV10, dimers' binding on metals had a median error of 47% (0.09 eV; always guessing the measured median gives 34%), too strong in 6 of 14, with the right sign in 10 of 11 changes over 0.1 eV. Lone atoms' binding, nearly all on metals, had a median error of 26% (0.53 eV; always guessing the measured median gives 15%), too strong in 21 of 26, with the right sign in 48 of 62 changes over 0.1 eV. Whether the flat cluster of six is the lower gave the observed wetting in 50 of 59 pairs, and wrongly said 'wets' in 9 and 'does not wet' in 0, while guessing that metals alone are wetted gets 50. No nitride, silica or passivated face was among these. The search can miss a form's lowest cluster, and the slab, its mesh or a sheet's cell can be too small. A search of twice the effort from another seed, on 25 random pairs whose surface mostly stays intact, ended over 0.1 eV lower for 8 of 129 structures and as much higher for 1 (by at most 1.2 eV, or 11% of that one's binding against free atoms). It found 6 forms that the first hadn't, and missed 3. With a denser mesh (and a metal one layer thicker) or a wider sheet, the binding per atom of 12 clusters of four against free atoms moved by at most 0.09 eV (2%). Heaped less flat moved by at most 0.11 eV (10% of its mean size), but for one case whose new search missed the lowest heap, by 2.0 eV."], "members": [{"member": "3 atoms", "r²SCAN+rVV10": 1.29, "RPBE": 0.59}, {"member": "4 atoms", "r²SCAN+rVV10": 0.74, "RPBE": 0.08}, {"member": "5 atoms", "r²SCAN+rVV10": 0.61, "RPBE": 0.01}, {"member": "6 atoms", "r²SCAN+rVV10": 0.48, "RPBE": 0.25}], "agreement": {"margin": 0.05, "RPBE against r²SCAN+rVV10": {"on_each_member's_sign": {"agree": 3, "disagree": 0, "too_close_to_tell": 1}, "on_each_pair's_order": {"agree": 4, "disagree": 2}, "mean_difference": -0.547, "mean_absolute_difference_as_percent_of_the_mean_size": 70.2, "mean_absolute_difference_in_changes_between_members_as_percent_of_their_mean_size": 57.4}}}]}